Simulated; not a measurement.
{"material": "P6₃/mmc V₂GaC(0001) on Fd-3m Ge(111)", "family": "metals on semiconductors and insulators", "design": {"substrate": "Ge", "film": "V2GaC", "fit": 1}, "method": "One abrupt interface between two stoichiometric slabs in vacuum, at 0 K, with the film strained to the substrate. Indices are on the axes of each space group's standard setting. Each crystal was relaxed beforehand in r²SCAN+rVV10 in VASP. The learned potential PET-MAD ranked its faces and endings, and with D3 chose the arrangement, and but for magnetic metals and some other magnets set the film's thinning and inner displacements and each slab's far face, which DFT holds as they are. r²SCAN+rVV10 in our DFT code (PAW, 480 eV, dipole correction) relaxed up to 6 Å on each side of the interface, and the same atoms of each slab alone, for up to three pairs of endings. The values are those of the pair with the highest work of separation less the cost of its two cuts, which is the potential's less what the bare slabs gain in DFT. Band edges are those of the unstrained bulk crystals in HSE06, plus any spin–orbit shift from r²SCAN in VASP, lined up by the atoms' potentials in each slab's middle, and followed to the interface along any field there.", "check_against_measurements": {"summary": "The barriers were compared with published measurements on 249 pairs, whatever face was measured and with a pair's two barriers related by its measured gap, and were 0.45 eV off for electrons and 0.53 for holes (root mean square), with the largest misses on wide gaps. Their differences between two substrates under one metal beat predicting none, though for electrons only narrowly without the gaps of over 5 eV, but those between two metals on one substrate didn't: they were 0.44 eV off against 0.38, though 70% of those measured at 0.2 eV or more had the right sign. The works were compared with those of 62 pairs, mostly from liquid drops on ceramics or glass and then raised by 28% (the median by which the solid metals' calculated surface energies exceed their liquids' measured surface tensions), and were 0.76 J/m² too high on average, most of all on nitrides, SiC and diamond, and their differences were worse than predicting none (1.04 against 0.54 J/m²). The dipole is unchecked. Where two metals' barriers were calculated to differ by 0.65 eV or more, the measured difference was typically a third of that, so a ranking of metals is the calculation's, and may not hold in real contacts. The 25 electron barriers that were calculated at 0.6 eV or less, with 1.5 eV or more for holes, were 0.5 eV too low on average. About a fifth of the library was added after this comparison: most of its magnets, ordered alloys and semimetals, every crystal of over 24 atoms, and those with Pr, Nd or a noble gas. Eleven electron barriers with those metals, seven of them Cr's, were then 0.77 eV off, or 0.43 without Cr on BN, which was 2.2 eV too low. Three more were stopped unfinished.", "properties": {"electron barrier": {"bar": "missed, with an error in a change of substrate of 0.63 eV, against a bar of 0.40 and 1.31 for predicting no change", "least_change_taken_as_resolved": "0.65 eV"}, "hole barrier": {"bar": "missed, with an error in a change of substrate of 0.80 eV, against a bar of 0.40 and 1.71 for predicting no change", "least_change_taken_as_resolved": "0.8 eV"}}, "failed": {"a barrier's change between two metals on one substrate": "an error of 0.44 eV, against a bar of 0.40 and 0.38 for predicting no change", "work of separation": "an error in a change of 1.04 J/m², against a bar of 0.45 and 0.54 for predicting no change"}}, "known_limit": "Against measurements of liquid metals on crystals with a gap, this method's works of separation did worse than predicting no change. They are those of ideal, clean faces, and can be many times the measured ones, above all on diamond, SiC and nitrides. Our DFT code often warns that a k-mesh, which is shifted off Γ, lacks the crystal's symmetry. For 107 bulk crystals with that warning, the HSE06 gaps were within 0.1 eV of VASP's. Its effect on the slabs is untested.", "warnings": ["Nothing tests how far the two crystals would react in time, or whether this interface could be grown. Other faces, endings or oxygen contents can give very different values."], "caution": "Some of these results are doubtful; see the notes after them.", "substrate": {"formula": "Ge", "space_group": "Fd-3m", "lattice_lengths_A": [5.658, 5.658, 5.658], "face": "(111)", "cells_in_the_ending": 1, "outer_planes_before_relaxing": "Ge, Ge at 0.8 Å", "hse06_gap_eV": 0.67, "r2scan_rvv10_gap_without_spin_orbit_coupling_eV": 0.44, "spin_orbit_coupling_included": true, "bare_ionisation_energy_eV": 4.84, "bare_electron_affinity_eV": 4.17}, "film": {"formula": "V2GaC", "space_group": "P6_3/mmc", "lattice_lengths_A": [2.912, 2.912, 12.758], "face": "(0001)", "cells_in_the_ending": 1, "outer_planes_before_relaxing": "V, C at 1.1 Å, V at 2.2 Å", "on_the_relaxed_bare_face": "each element's outermost atom lies at a depth of 0.0 Å for V, 1.0 Å for C and 4.1 Å for Ga", "note": "The lattice lengths are the unstrained crystal's, and the bare levels the strained film's.", "bare_work_function_eV": 4.8}, "fit": "7 cells of V₂GaC(0001) on 4 of Ge(111), with [41-50] along [10-1], in 55.4 Å² and 116 atoms; the film is strained by +3.9% and +3.9% in the plane and −3.2% along its normal", "values": {"electron_barrier_eV": 0.65, "hole_barrier_eV": 0.02, "work_of_separation_J_per_m2": 3.11, "shortest_distance_across_A": 2.48, "interface_dipole_eV": -0.02}, "standard_errors": {"electron_barrier_eV": 0.2, "hole_barrier_eV": 0.2, "interface_dipole_eV": 0.2}, "definitions": {"electron_barrier_eV": "The substrate's conduction edge less the Fermi level.", "hole_barrier_eV": "The Fermi level less the substrate's valence edge.", "work_of_separation_J_per_m2": "The energy to part the interface into two relaxed slabs, with the film still strained.", "shortest_distance_across_A": "The shortest distance between an atom of the substrate and one of the film.", "interface_dipole_eV": "How far joining raises the film's levels against the substrate's, from where a common vacuum level puts them.", "standard_errors": "Rough allowances for tied endings, a field in a slab, charge in r²SCAN's bands or a semimetal's gap on the k-mesh. They aren't statistical, and leave out the method's own error."}, "search": ["the learned potential PET-MAD, with D3's dispersion, relaxed 32 placings of 2 pairs of endings, and has a work of separation of 3.51 J/m² for this one", "Ge ends, before relaxing and in one cell of its face, in Ge, Ge at 0.8 Å", "V₂GaC ends, before relaxing and in one cell of its face, in V, C at 1.1 Å, V at 2.2 Å", "the far face of Ge, away from the interface, is capped with hydrogen, which the count of atoms includes"], "other_endings": [], "bonding": "shortest distance across 2.48 Å (V–Ge, the film's atom first); contacts within 1.17 times their covalent radii and 0.7 Å of both atoms' shortest: V–Ge 27.1 per nm² at 2.48–3.18 Å", "structure": {"cell_A": [[8.002, 0.0, 0.0], [-4.001, 6.93, 0.0], [0.0, 0.0, 48.0]], "symbols": "Ge Ge Ge Ge Ge Ge Ge Ge Ge Ge Ge Ge Ge Ge H Ge Ge Ge Ge Ge Ge Ge Ge Ge Ge Ge Ge Ge Ge H Ge Ge Ge Ge Ge Ge Ge Ge Ge Ge Ge Ge Ge Ge H Ge Ge Ge Ge Ge Ge Ge Ge Ge Ge Ge Ge Ge Ge H Ga V C V Ga V C V Ga V C V Ga V C V Ga V C V Ga V C V Ga V C V Ga V C V Ga V C V Ga V C V Ga V C V Ga V C V Ga V C V Ga V C V", "substrate_atoms": 60, "positions_from_the_learned_potential_A": [[2.01, 1.16, 8.3], [0.01, 2.31, 9.08], [0.01, 2.31, 11.53], [0.01, 0.0, 12.35], [0.0, 0.0, 14.8], [2.0, 1.15, 15.61], [2.0, 1.15, 18.06], [0.0, 2.31, 18.88], [0.0, 2.31, 21.33], [0.0, 0.0, 22.15], [0.07, 0.08, 24.61], [2.0, 1.16, 25.81], [1.99, 1.15, 28.87], [-0.31, 2.45, 28.8], [2.01, 1.16, 6.76], [0.01, 4.62, 8.3], [-1.99, 5.78, 9.08], [-1.99, 5.78, 11.53], [-1.99, 3.47, 12.35], [-2.0, 3.46, 14.8], [-0.0, 4.62, 15.61], [-0.0, 4.62, 18.06], [-2.0, 5.77, 18.88], [-2.0, 5.77, 21.33], [-2.0, 3.46, 22.15], [6.0, 3.46, 24.6], [0.05, 4.61, 25.3], [0.06, 4.6, 27.74], [-1.99, 5.44, 28.8], [0.01, 4.62, 6.76], [6.01, 1.16, 8.3], [4.01, 2.31, 9.08], [4.01, 2.31, 11.53], [4.01, 0.0, 12.35], [4.0, 0.0, 14.8], [6.0, 1.15, 15.61], [6.0, 1.15, 18.06], [4.0, 2.31, 18.88], [4.0, 2.31, 21.33], [4.0, 0.0, 22.15], [3.89, 0.03, 24.61], [5.96, 1.11, 25.3], [5.94, 1.1, 27.73], [4.27, 2.49, 28.79], [6.01, 1.16, 6.76], [4.01, 4.62, 8.3], [2.01, 5.78, 9.08], [2.01, 5.78, 11.53], [2.01, 3.47, 12.35], [2.0, 3.46, 14.8], [4.0, 4.62, 15.61], [4.0, 4.62, 18.06], [2.0, 5.77, 18.88], [2.0, 5.77, 21.33], [2.0, 3.46, 22.15], [2.02, 3.36, 24.61], [3.97, 4.67, 25.3], [3.98, 4.68, 27.73], [1.99, 5.77, 28.77], [4.01, 4.62, 6.76], [2.0, 1.16, 41.24], [0.28, 1.48, 39.21], [1.42, 2.8, 38.17], [1.99, 1.15, 37.12], [0.26, 1.49, 35.07], [1.99, 1.16, 33.06], [1.42, 2.84, 31.97], [0.35, 1.52, 30.98], [7.14, 0.17, 41.24], [5.42, 0.49, 39.21], [6.56, 1.81, 38.17], [7.13, 0.16, 37.12], [5.42, 0.49, 35.07], [7.13, 0.17, 33.01], [6.57, 1.81, 31.94], [5.45, 0.48, 30.91], [-2.57, 5.12, 41.24], [3.71, 5.44, 39.21], [-3.15, 6.76, 38.17], [-2.58, 5.11, 37.12], [3.71, 5.44, 35.07], [-2.58, 5.1, 33.01], [-3.18, 6.74, 31.98], [3.67, 5.43, 30.91], [0.28, 6.11, 41.24], [-1.44, 6.43, 39.21], [3.71, 0.82, 38.17], [0.28, 6.1, 37.12], [-1.44, 6.42, 35.07], [0.28, 6.1, 33.0], [3.74, 0.81, 31.97], [-1.5, 6.48, 30.98], [2.57, 4.13, 41.24], [0.85, 4.45, 39.21], [1.99, 5.77, 38.17], [2.56, 4.12, 37.12], [0.85, 4.45, 35.07], [2.57, 4.13, 33.0], [1.99, 5.78, 31.98], [0.85, 4.49, 30.91], [4.86, 2.15, 41.24], [3.14, 2.47, 39.21], [4.28, 3.79, 38.17], [4.85, 2.14, 37.12], [3.15, 2.49, 35.07], [4.86, 2.15, 33.01], [4.27, 3.79, 31.94], [3.13, 2.39, 30.98], [-0.29, 3.14, 41.24], [5.99, 3.46, 39.21], [-0.87, 4.78, 38.17], [-0.3, 3.13, 37.12], [5.99, 3.46, 35.07], [-0.31, 3.15, 33.01], [-0.87, 4.79, 31.94], [5.99, 3.46, 30.9]], "relaxed_positions_A": [[2.01, 1.16, 8.3], [0.01, 2.31, 9.08], [0.01, 2.31, 11.53], [0.01, 0.0, 12.35], [0.0, 0.0, 14.8], [2.0, 1.15, 15.61], [2.0, 1.15, 18.06], [0.0, 2.31, 18.88], [0.0, 2.31, 21.33], [0.0, 0.0, 22.15], [0.07, 0.07, 24.61], [2.0, 1.15, 25.8], [2.0, 1.15, 28.88], [-0.32, 2.46, 28.77], [2.01, 1.16, 6.76], [0.01, 4.62, 8.3], [-1.99, 5.78, 9.08], [-1.99, 5.78, 11.53], [-1.99, 3.47, 12.35], [-2.0, 3.46, 14.8], [0.0, 4.62, 15.61], [0.0, 4.62, 18.06], [-2.0, 5.77, 18.88], [-2.0, 5.77, 21.33], [-2.0, 3.46, 22.15], [6.0, 3.45, 24.61], [0.05, 4.61, 25.3], [0.08, 4.61, 27.73], [-2.0, 5.41, 28.77], [0.01, 4.62, 6.76], [6.01, 1.16, 8.3], [4.01, 2.31, 9.08], [4.01, 2.31, 11.53], [4.01, 0.0, 12.35], [4.0, 0.0, 14.8], [6.0, 1.15, 15.61], [6.0, 1.15, 18.06], [4.0, 2.31, 18.88], [4.0, 2.31, 21.33], [4.0, 0.0, 22.15], [3.9, 0.02, 24.61], [5.96, 1.1, 25.3], [5.94, 1.09, 27.73], [4.31, 2.55, 28.79], [6.01, 1.16, 6.76], [4.01, 4.62, 8.3], [2.01, 5.78, 9.08], [2.01, 5.78, 11.53], [2.01, 3.47, 12.35], [2.0, 3.46, 14.8], [4.0, 4.62, 15.61], [4.0, 4.62, 18.06], [2.0, 5.77, 18.88], [2.0, 5.77, 21.33], [2.0, 3.46, 22.15], [2.03, 3.37, 24.61], [3.98, 4.67, 25.28], [3.94, 4.72, 27.7], [1.98, 5.78, 28.83], [4.01, 4.62, 6.76], [2.0, 1.17, 41.2], [0.28, 1.49, 39.17], [1.42, 2.81, 38.13], [2.0, 1.16, 37.08], [0.26, 1.5, 35.04], [2.0, 1.15, 33.03], [1.4, 2.83, 31.96], [0.33, 1.5, 30.96], [7.15, 0.18, 41.2], [5.43, 0.5, 39.17], [6.57, 1.82, 38.13], [7.14, 0.17, 37.08], [5.4, 0.5, 35.04], [7.14, 0.17, 33.0], [6.56, 1.82, 31.92], [5.44, 0.48, 30.91], [-2.57, 5.13, 41.2], [3.71, 5.45, 39.17], [-3.15, 6.77, 38.13], [-2.58, 5.12, 37.08], [3.7, 5.45, 35.05], [-2.57, 5.1, 32.99], [-3.17, 6.74, 31.96], [3.66, 5.42, 30.92], [0.29, 6.12, 41.2], [-1.43, 6.44, 39.17], [3.71, 0.83, 38.13], [0.28, 6.11, 37.08], [-1.44, 6.42, 35.05], [0.27, 6.11, 32.99], [3.73, 0.83, 31.96], [-1.49, 6.48, 30.94], [2.57, 4.14, 41.2], [0.85, 4.46, 39.17], [2.0, 5.78, 38.13], [2.57, 4.13, 37.08], [0.83, 4.46, 35.04], [2.57, 4.13, 32.99], [1.99, 5.78, 31.97], [0.85, 4.49, 30.91], [4.86, 2.16, 41.2], [3.14, 2.48, 39.17], [4.28, 3.8, 38.13], [4.85, 2.15, 37.08], [3.13, 2.49, 35.05], [4.87, 2.17, 32.99], [4.27, 3.8, 31.93], [3.1, 2.42, 30.95], [-0.28, 3.15, 41.2], [6.0, 3.47, 39.17], [-0.86, 4.79, 38.13], [-0.29, 3.14, 37.08], [5.98, 3.47, 35.05], [-0.31, 3.15, 32.99], [-0.87, 4.79, 31.92], [5.98, 3.47, 30.88]], "largest_force_eV_per_A": 0.025}, "notes_on_the_results": {"warnings": ["Alone, the slab of Ge has states deep in its gap, as a face that isn't fully reconstructed does. Its bare levels, the dipole and the work may therefore be far from a real surface's, and so may the line-up where the crystals hardly bond.", "The Fermi level has reached r²SCAN's own valence band, whose carriers hold it back, so the barriers are less sure. The edges are read just behind the relaxed atoms."]}, "run_times": ["structure search with the learned potential PET-MAD and D3 (116 atoms): 165 s on 16 vCPUs (AMD EPYC).", "r²SCAN+rVV10 potentials and edges of a bulk crystal in our DFT code (2 atoms): 3 s on 16 vCPUs (AMD EPYC).", "HSE06 band edges of a bulk crystal in our DFT code (2 atoms): 4 s on 16 vCPUs (AMD EPYC).", "r²SCAN+rVV10 relaxation of a slab in our DFT code, 3 runs (56 to 116 atoms): 63 to 189 s each on 16 vCPUs (AMD EPYC, Intel Xeon).", "r²SCAN+rVV10 single point of a slab in our DFT code (116 atoms): 315 s on 60 vCPUs (Intel Xeon).", "r²SCAN+rVV10 single point of a slab in our DFT code, 2 runs (56 to 60 atoms): 121 to 172 s each on 16 vCPUs (AMD EPYC, Intel Xeon)."]}